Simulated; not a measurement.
{"series": "Core-level shifts of the host's atoms around a guest on a site of O next to F on a site of O in α-Al₂O₃", "what_changes": "the guest and the charge, and with them at times the shape or the kind of site", "about": "These values are gathered from the members' own records, and the series may have further members that aren't given here. A pair of members is compared in the methods that have both. The methods disagree on it if two put it in opposite orders, each by more than any stated margin, and it's otherwise too close to tell if one is within that margin. Signs are counted likewise. A percentage is null where the mean size is within the margin. Agreement between methods doesn't show that they're right.", "quantities": [{"quantity": "the Al 2p shift of the defect's own Al, or else of the one whose bonds it changes most, or if our count of bonds finds none, of the one within 5.5 Å that has the largest initial-state shift, against its own site in the perfect crystal (or, if it's on none, the mean of the sites), in eV", "methods_and_checks": ["Each is a ΔSCF shift in VASP, with a whole core hole, on r²SCAN's structure in a cell of 190 sites, and is positive for a higher binding energy. A small v is a vacancy. This method missed its lab check: r²SCAN's shifts of hosts' atoms were a mean 56% off those measured for the same bonds at surfaces, at interfaces and in films, mostly too large at charged defects and too small at neutral ones, and its shifts of guests were 89% off. That of Si–H in silicon had the wrong sign, and no metal's line was checked. In our tests on a few gas molecules, the frozen core of this PAW file for Al put two Al 2p shifts a mean 0.15 eV (12%) off all-electron ΔSCF's in PySCF."], "members": [{"member": "C_O–F_O(-3)", "note": "The Al is part of the defect itself, on no site of Al's own or sharing one, and has 1 F at 1.89 Å, 2 O at 1.89 to 1.96 Å and 1 C at 2.07 Å.", "r²SCAN": -2.77, "HSE06": -2.68, "PBEsol": -2.56}, {"member": "Cl_O–F_O(-2)", "note": "The Al is part of the defect itself, on no site of Al's own or sharing one, and has 1 F at 1.78 Å, 2 O at 1.94 to 2.07 Å, 1 Al at 2.31 Å and 1 Cl at 2.48 Å.", "r²SCAN": -3.83, "HSE06": -3.73, "PBEsol": -3.48}, {"member": "Cl_O–F_O(0)", "note": "The Al is on or near a site of its own, 1.3 Å from the nearest part of the defect, and has 2 O at 1.80 to 1.86 Å, 1 F at 1.88 Å and 1 Cl at 2.23 Å.", "r²SCAN": -0.96, "HSE06": -0.89, "PBEsol": -0.81}, {"member": "F_O–F_O(-2)", "note": "The Al is on or near a site of its own, 1.2 Å from the nearest part of the defect, and has 3 O at 1.94 to 2.15 Å.", "r²SCAN": -2.23, "HSE06": -2.08, "PBEsol": -1.99}, {"member": "F_O–F_O(0)", "note": "The Al is on or near a site of its own, 2.4 Å from the nearest part of the defect, and has 4 O at 1.86 to 2.06 Å and 1 F at 2.41 Å.", "r²SCAN": -1.66, "HSE06": -1.58, "PBEsol": -1.4}], "agreement": {"margin": 0.1, "all methods": {"on_each_member's_sign": {"agree": 5, "disagree": 0}, "on_each_pair's_order": {"agree": 10, "disagree": 0}}, "HSE06 against r²SCAN": {"on_each_member's_sign": {"agree": 5, "disagree": 0}, "on_each_pair's_order": {"agree": 10, "disagree": 0}, "mean_difference": 0.098, "mean_absolute_difference_as_percent_of_the_mean_size": 4.3, "mean_absolute_difference_in_changes_between_members_as_percent_of_their_mean_size": 2.6}, "PBEsol against r²SCAN": {"on_each_member's_sign": {"agree": 5, "disagree": 0}, "on_each_pair's_order": {"agree": 10, "disagree": 0}, "mean_difference": 0.242, "mean_absolute_difference_as_percent_of_the_mean_size": 10.6, "mean_absolute_difference_in_changes_between_members_as_percent_of_their_mean_size": 6.6}}}]}